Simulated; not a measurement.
{"material": "Immm RbO(011) on Fm-3m TmN(100)", "family": "junctions of semiconductors and insulators", "design": {"substrate": "TmN", "film": "RbO", "fit": 1}, "method": "One abrupt interface between two stoichiometric slabs in vacuum, at 0 K, with the film strained to the substrate. Indices are on the axes of each space group's standard setting. Each crystal was relaxed beforehand in r²SCAN+rVV10 in VASP. The learned potential PET-MAD ranked its faces and endings, and with D3 chose the arrangement, and but for magnetic metals and some other magnets set the film's thinning and inner displacements and each slab's far face, which DFT holds as they are. r²SCAN+rVV10 in our DFT code (PAW, 480 eV, dipole correction) relaxed up to 6 Å on each side of the interface, and the same atoms of each slab alone, for up to three pairs of endings. The values are those of the pair with the highest work of separation less the cost of its two cuts, which is the potential's less what the bare slabs gain in DFT. Band edges are those of the unstrained bulk crystals in HSE06, plus any spin–orbit shift from r²SCAN in VASP, lined up by the atoms' potentials in each slab's middle, and followed to the interface along any field there.", "check_against_measurements": {"summary": "The valence offsets were compared with published measurements on 103 pairs, whatever face was measured, and the conduction offsets on 40, many of them derived from measured gaps. They were 0.91 and 0.93 eV off (root mean square). Half of the valence offsets were within 0.38 eV, but 19 missed by over 1 eV, and the worst by 3.9 eV. Sorted afterwards, those with a face that is said to be made neutral by a partly filled plane, or with a warning of a field, did no better than predicting no change, and those with a gap of over 6 eV were about 1.2 eV off. The work and the dipole are unchecked. About a fifth of the library was added after this comparison: most of its magnets, ordered alloys and semimetals, every crystal of over 24 atoms, and those with Pr, Nd or a noble gas.", "properties": {"valence offset": {"bar": "missed, with a mean error in a change of 0.92 eV, against a bar of 0.35 and 1.76 for predicting no change", "least_change_taken_as_resolved": "0.95 eV"}, "conduction offset": {"bar": "missed, with a mean error in a change of 0.70 eV, against a bar of 0.35 and 1.42 for predicting no change", "least_change_taken_as_resolved": "0.95 eV"}}}, "known_limit": "Where our DFT code holds a lanthanide's 4f shell in the core, it uses pslibrary's PAW files with an added f projector. That projector was set by agreement with VASP, so a repeat in VASP isn't wholly independent. Our DFT code often warns that a k-mesh, which is shifted off Γ, lacks the crystal's symmetry. For 107 bulk crystals with that warning, the HSE06 gaps were within 0.1 eV of VASP's. Its effect on the slabs is untested.", "warnings": ["The 4f electrons of Tm are held in the core, as for a trivalent atom, by pslibrary's PAW files with an added f projector that was set by agreement with VASP.", "Nothing tests how far the two crystals would react in time, or whether this interface could be grown. Other faces, endings or oxygen contents can give very different values."], "caution": "Some of these results are doubtful; see the notes after them.", "substrate": {"formula": "TmN", "space_group": "Fm-3m", "lattice_lengths_A": [4.776, 4.776, 4.776], "face": "(100)", "cells_in_the_ending": 1, "outer_planes_before_relaxing": "TmN, TmN at 2.4 Å", "on_the_relaxed_bare_face": "each element's outermost atom lies at a depth of 0.0 Å for Tm and 0.0 Å for N", "hse06_gap_eV": 0.94, "r2scan_rvv10_gap_without_spin_orbit_coupling_eV": 0.48, "spin_orbit_coupling_included": true, "bare_ionisation_energy_eV": 4.0, "bare_electron_affinity_eV": 3.06}, "film": {"formula": "RbO", "space_group": "Immm", "lattice_lengths_A": [4.14, 5.951, 7.025], "face": "(011)", "cells_in_the_ending": 1, "outer_planes_before_relaxing": "Rb, O at 0.5 Å, O at 1.7 Å, Rb at 2.2 Å", "on_the_relaxed_bare_face": "each element's outermost atom lies at a depth of 0.0 Å for Rb and 0.7 Å for O", "note": "The lattice lengths are the unstrained crystal's, and the bare levels the strained film's.", "hse06_gap_eV": 3.5, "r2scan_rvv10_gap_without_spin_orbit_coupling_eV": 2.21, "spin_orbit_coupling_included": true, "bare_ionisation_energy_eV": 2.48, "bare_electron_affinity_eV": -1.02}, "fit": "5 cells of RbO(011) on 8 of TmN(100), with [31-1] along [01-3], in 91.3 Å² and 240 atoms; the film is strained by −0.6% and −3.6% in the plane and +2.4% along its normal", "values": {"valence_offset_eV": 0.39, "conduction_offset_eV": 2.96, "work_of_separation_J_per_m2": 0.26, "shortest_distance_across_A": 3.47, "interface_dipole_eV": -1.12, "alignment": "staggered (type II), with the lower conduction edge in TmN and the higher valence edge in RbO"}, "standard_errors": {"valence_offset_eV": 0.2, "conduction_offset_eV": 0.2, "interface_dipole_eV": 0.2}, "definitions": {"valence_offset_eV": "The film's valence edge less the substrate's.", "conduction_offset_eV": "The film's conduction edge less the substrate's.", "work_of_separation_J_per_m2": "The energy to part the interface into two relaxed slabs, with the film still strained.", "shortest_distance_across_A": "The shortest distance between an atom of the substrate and one of the film.", "interface_dipole_eV": "How far joining raises the film's levels against the substrate's, from where a common vacuum level puts them.", "standard_errors": "Rough allowances for tied endings, a field in a slab, charge in r²SCAN's bands or a semimetal's gap on the k-mesh. They aren't statistical, and leave out the method's own error."}, "search": ["the learned potential PET-MAD, with D3's dispersion, relaxed 32 placings, and has a work of separation of 0.37 J/m² for this one", "TmN ends, before relaxing and in one cell of its face, in TmN, TmN at 2.4 Å", "RbO ends, before relaxing and in one cell of its face, in Rb, O at 0.5 Å, O at 1.7 Å, Rb at 2.2 Å", "the potential has no spin, and was given Y in place of Tm"], "other_endings": [], "bonding": "shortest distance across 3.47 Å (Rb–N, the film's atom first); contacts within 1.17 times their covalent radii and 0.7 Å of both atoms' shortest: Rb–Tm 9.9 per nm² at 3.54–4.05 Å", "structure": {"cell_A": [[3.377, 6.755, 0.0], [-10.132, 6.755, 0.0], [0.0, 0.0, 56.0]], "symbols": "Tm N Tm N Tm N Tm N Tm N Tm N Tm N Tm N Tm N Tm N Tm N Tm N Tm N Tm N Tm N Tm N Tm N Tm N Tm N Tm N Tm N Tm N Tm N Tm N Tm N Tm N Tm N Tm N Tm N Tm N Tm N Tm N Tm N Tm N Tm N Tm N Tm N Tm N Tm N Tm N Tm N Tm N Tm N Tm N Tm N Tm N Tm N Tm N Tm N Tm N Tm N Tm N Tm N Tm N Tm N Tm N Tm N Tm N Tm N Tm N Tm N Tm N Tm N Tm N Tm N Tm N Tm N Tm N Tm N Tm N Tm N Tm N Tm N Tm N Tm N Tm N Tm N Tm N Tm N Tm N Rb O O Rb Rb O O Rb Rb O O Rb Rb O O Rb Rb O O Rb Rb O O Rb Rb O O Rb Rb O O Rb Rb O O Rb Rb O O Rb Rb O O Rb Rb O O Rb Rb O O Rb Rb O O Rb Rb O O Rb Rb O O Rb Rb O O Rb Rb O O Rb Rb O O Rb Rb O O Rb", "substrate_atoms": 160, "positions_from_the_learned_potential_A": [[-5.07, 8.44, 7.37], [-6.76, 6.75, 7.42], [-6.75, 6.75, 9.79], [-5.07, 8.44, 9.77], [-5.07, 8.44, 12.28], [-6.76, 6.76, 12.28], [-6.76, 6.76, 14.67], [-5.07, 8.44, 14.67], [-5.07, 8.44, 17.06], [-6.76, 6.76, 17.06], [-6.76, 6.76, 19.45], [-5.07, 8.44, 19.45], [-5.07, 8.44, 21.83], [-6.76, 6.76, 21.83], [-6.76, 6.76, 24.22], [-5.07, 8.44, 24.22], [-5.07, 8.45, 26.7], [-6.75, 6.76, 26.74], [-6.73, 6.76, 29.09], [-5.05, 8.47, 29.07], [-5.07, 11.82, 7.37], [-6.76, 10.13, 7.42], [-6.75, 10.13, 9.79], [-5.07, 11.82, 9.77], [-5.07, 11.82, 12.28], [-6.76, 10.13, 12.28], [-6.76, 10.13, 14.67], [-5.07, 11.82, 14.67], [-5.07, 11.82, 17.06], [-6.76, 10.13, 17.06], [-6.76, 10.13, 19.45], [-5.07, 11.82, 19.45], [-5.07, 11.82, 21.83], [-6.76, 10.13, 21.83], [-6.76, 10.13, 24.22], [-5.07, 11.82, 24.22], [-5.07, 11.83, 26.71], [-6.76, 10.14, 26.75], [-6.73, 10.13, 29.13], [-5.05, 11.84, 29.1], [-1.69, 5.06, 7.37], [-3.38, 3.38, 7.42], [-3.38, 3.38, 9.79], [-1.69, 5.07, 9.77], [-1.69, 5.07, 12.28], [-3.38, 3.38, 12.28], [-3.38, 3.38, 14.67], [-1.69, 5.07, 14.67], [-1.69, 5.07, 17.06], [-3.38, 3.38, 17.06], [-3.38, 3.38, 19.45], [-1.69, 5.07, 19.45], [-1.69, 5.07, 21.83], [-3.38, 3.38, 21.83], [-3.38, 3.38, 24.22], [-1.69, 5.07, 24.22], [-1.69, 5.05, 26.72], [-3.38, 3.37, 26.74], [-3.4, 3.37, 29.12], [-1.71, 5.05, 29.09], [-1.69, 8.44, 7.37], [-3.38, 6.75, 7.42], [-3.38, 6.75, 9.79], [-1.69, 8.44, 9.77], [-1.69, 8.44, 12.28], [-3.38, 6.76, 12.28], [-3.38, 6.76, 14.67], [-1.69, 8.44, 14.67], [-1.69, 8.44, 17.06], [-3.38, 6.76, 17.06], [-3.38, 6.76, 19.45], [-1.69, 8.44, 19.45], [-1.69, 8.44, 21.83], [-3.38, 6.76, 21.83], [-3.38, 6.76, 24.22], [-1.69, 8.44, 24.22], [-1.68, 8.43, 26.7], [-3.38, 6.76, 26.73], [-3.39, 6.76, 29.08], [-1.7, 8.44, 29.08], [-5.07, 5.06, 7.37], [-3.38, 10.13, 7.42], [-3.38, 10.13, 9.79], [-5.07, 5.07, 9.77], [-5.07, 5.07, 12.28], [-3.38, 10.13, 12.28], [-3.38, 10.13, 14.67], [-5.07, 5.07, 14.67], [-5.07, 5.07, 17.06], [-3.38, 10.13, 17.06], [-3.38, 10.13, 19.45], [-5.07, 5.07, 19.45], [-5.07, 5.07, 21.83], [-3.38, 10.13, 21.83], [-3.38, 10.13, 24.22], [-5.07, 5.07, 24.22], [-5.06, 5.07, 26.69], [-3.38, 10.14, 26.73], [-3.36, 10.14, 29.06], [-5.06, 5.07, 29.07], [-8.44, 8.44, 7.37], [3.37, 6.75, 7.42], [-10.13, 6.75, 9.79], [-8.45, 8.44, 9.77], [-8.44, 8.44, 12.28], [0.0, 0.0, 12.28], [0.0, 0.0, 14.67], [-8.44, 8.44, 14.67], [-8.44, 8.44, 17.06], [0.0, 0.0, 17.06], [0.0, 0.0, 19.45], [-8.44, 8.44, 19.45], [-8.44, 8.44, 21.83], [0.0, 0.0, 21.83], [0.0, 0.0, 24.22], [-8.44, 8.44, 24.22], [-8.45, 8.45, 26.73], [3.37, 6.76, 26.77], [-10.13, 6.75, 29.15], [-8.43, 8.45, 29.12], [1.69, 5.06, 7.37], [-0.0, 3.38, 7.42], [0.0, 3.38, 9.79], [1.69, 5.07, 9.77], [1.69, 5.07, 12.28], [-0.0, 3.38, 12.28], [-0.0, 3.38, 14.67], [1.69, 5.07, 14.67], [1.69, 5.07, 17.06], [-0.0, 3.38, 17.06], [-0.0, 3.38, 19.45], [1.69, 5.07, 19.45], [1.69, 5.07, 21.83], [-0.0, 3.38, 21.83], [-0.0, 3.38, 24.22], [1.69, 5.07, 24.22], [1.69, 5.06, 26.73], [-0.0, 3.37, 26.77], [-0.02, 3.36, 29.14], [1.69, 5.06, 29.13], [-1.69, 1.69, 7.37], [-0.0, 6.75, 7.42], [0.0, 6.75, 9.79], [-1.69, 1.69, 9.77], [-1.69, 1.69, 12.28], [-0.0, 6.76, 12.28], [-0.0, 6.76, 14.67], [-1.69, 1.69, 14.67], [-1.69, 1.69, 17.06], [-0.0, 6.76, 17.06], [-0.0, 6.76, 19.45], [-1.69, 1.69, 19.45], [-1.69, 1.69, 21.83], [-0.0, 6.76, 21.83], [-0.0, 6.76, 24.22], [-1.69, 1.69, 24.22], [-1.69, 1.68, 26.73], [-0.0, 6.75, 26.75], [-0.03, 6.73, 29.13], [-1.71, 1.68, 29.12], [1.22, 3.94, 48.63], [-1.45, 3.54, 48.0], [-7.86, 8.77, 46.89], [-0.37, 1.63, 46.29], [-7.87, 8.78, 43.96], [-0.39, 1.61, 43.37], [-7.44, 10.94, 42.22], [0.03, 3.76, 41.64], [-7.49, 10.92, 39.31], [-0.01, 3.75, 38.73], [-0.98, 3.62, 37.57], [-9.04, 8.62, 36.99], [-0.97, 3.52, 34.64], [-9.05, 8.5, 34.06], [0.08, 1.59, 32.96], [1.51, 3.92, 32.36], [-3.51, 5.29, 48.63], [-6.17, 4.89, 48.0], [-2.46, 3.37, 46.89], [-1.73, 9.74, 46.29], [-2.47, 3.37, 43.96], [-1.75, 9.72, 43.37], [-2.04, 5.54, 42.22], [-4.7, 5.11, 41.64], [-2.08, 5.51, 39.31], [-4.74, 5.1, 38.73], [-5.71, 4.97, 37.57], [-3.63, 3.21, 36.99], [-5.72, 4.86, 34.64], [-3.63, 3.15, 34.07], [-1.23, 9.73, 32.94], [-3.22, 5.27, 32.34], [-8.24, 6.64, 48.63], [2.61, 6.24, 48.0], [-3.81, 11.48, 46.89], [-6.45, 11.09, 46.29], [-3.82, 11.48, 43.96], [-6.47, 11.07, 43.37], [-6.76, 6.89, 42.22], [-9.43, 6.46, 41.64], [-6.81, 6.86, 39.31], [-9.47, 6.45, 38.73], [3.08, 6.32, 37.57], [-4.99, 11.32, 36.99], [3.06, 6.21, 34.68], [-4.99, 11.19, 34.08], [-6.03, 11.04, 33.01], [-8.0, 6.57, 32.36], [0.54, 7.99, 48.63], [-2.12, 7.6, 48.0], [1.6, 6.07, 46.89], [-1.05, 5.68, 46.29], [1.59, 6.08, 43.96], [-1.07, 5.66, 43.37], [-1.36, 1.48, 42.22], [-0.65, 7.81, 41.64], [-1.41, 1.46, 39.31], [-0.69, 7.8, 38.73], [-1.65, 7.67, 37.57], [0.41, 5.91, 36.99], [-1.65, 7.58, 34.62], [0.42, 5.84, 34.07], [-0.55, 5.67, 32.94], [0.84, 8.01, 32.36], [-4.19, 9.34, 48.63], [-6.85, 8.95, 48.0], [-3.13, 7.42, 46.89], [-5.78, 7.03, 46.29], [-3.14, 7.43, 43.96], [-5.8, 7.01, 43.37], [-2.71, 9.59, 42.22], [-5.37, 9.16, 41.64], [-2.76, 9.57, 39.31], [-5.41, 9.15, 38.73], [-6.38, 9.02, 37.57], [-4.31, 7.26, 36.99], [-6.41, 8.88, 34.67], [-4.31, 7.16, 34.07], [-5.31, 6.99, 32.97], [-3.95, 9.28, 32.35]], "relaxed_positions_A": [[-5.07, 8.44, 7.37], [-6.76, 6.75, 7.42], [-6.75, 6.75, 9.79], [-5.07, 8.44, 9.77], [-5.07, 8.44, 12.28], [-6.76, 6.76, 12.28], [-6.76, 6.76, 14.67], [-5.07, 8.44, 14.67], [-5.07, 8.44, 17.06], [-6.76, 6.76, 17.06], [-6.76, 6.76, 19.45], [-5.07, 8.44, 19.45], [-5.07, 8.44, 21.83], [-6.76, 6.76, 21.83], [-6.76, 6.76, 24.22], [-5.07, 8.44, 24.22], [-5.07, 8.45, 26.6], [-6.75, 6.76, 26.63], [-6.73, 6.76, 28.93], [-5.05, 8.46, 28.9], [-5.07, 11.82, 7.37], [-6.76, 10.13, 7.42], [-6.75, 10.13, 9.79], [-5.07, 11.82, 9.77], [-5.07, 11.82, 12.28], [-6.76, 10.13, 12.28], [-6.76, 10.13, 14.67], [-5.07, 11.82, 14.67], [-5.07, 11.82, 17.06], [-6.76, 10.13, 17.06], [-6.76, 10.13, 19.45], [-5.07, 11.82, 19.45], [-5.07, 11.82, 21.83], [-6.76, 10.13, 21.83], [-6.76, 10.13, 24.22], [-5.07, 11.82, 24.22], [-5.07, 11.83, 26.61], [-6.75, 10.14, 26.64], [-6.74, 10.14, 28.96], [-5.05, 11.84, 28.92], [-1.69, 5.06, 7.37], [-3.38, 3.38, 7.42], [-3.38, 3.38, 9.79], [-1.69, 5.07, 9.77], [-1.69, 5.07, 12.28], [-3.38, 3.38, 12.28], [-3.38, 3.38, 14.67], [-1.69, 5.07, 14.67], [-1.69, 5.07, 17.06], [-3.38, 3.38, 17.06], [-3.38, 3.38, 19.45], [-1.69, 5.07, 19.45], [-1.69, 5.07, 21.83], [-3.38, 3.38, 21.83], [-3.38, 3.38, 24.22], [-1.69, 5.07, 24.22], [-1.69, 5.06, 26.61], [-3.38, 3.37, 26.63], [-3.4, 3.37, 28.94], [-1.71, 5.06, 28.92], [-1.69, 8.44, 7.37], [-3.38, 6.75, 7.42], [-3.38, 6.75, 9.79], [-1.69, 8.44, 9.77], [-1.69, 8.44, 12.28], [-3.38, 6.76, 12.28], [-3.38, 6.76, 14.67], [-1.69, 8.44, 14.67], [-1.69, 8.44, 17.06], [-3.38, 6.76, 17.06], [-3.38, 6.76, 19.45], [-1.69, 8.44, 19.45], [-1.69, 8.44, 21.83], [-3.38, 6.76, 21.83], [-3.38, 6.76, 24.22], [-1.69, 8.44, 24.22], [-1.68, 8.44, 26.61], [-3.38, 6.76, 26.62], [-3.38, 6.76, 28.91], [-1.7, 8.44, 28.9], [-5.07, 5.06, 7.37], [-3.38, 10.13, 7.42], [-3.38, 10.13, 9.79], [-5.07, 5.07, 9.77], [-5.07, 5.07, 12.28], [-3.38, 10.13, 12.28], [-3.38, 10.13, 14.67], [-5.07, 5.07, 14.67], [-5.07, 5.07, 17.06], [-3.38, 10.13, 17.06], [-3.38, 10.13, 19.45], [-5.07, 5.07, 19.45], [-5.07, 5.07, 21.83], [-3.38, 10.13, 21.83], [-3.38, 10.13, 24.22], [-5.07, 5.07, 24.22], [-5.06, 5.07, 26.6], [-3.38, 10.14, 26.62], [-3.37, 10.15, 28.9], [-5.06, 5.07, 28.9], [-8.44, 8.44, 7.37], [3.37, 6.75, 7.42], [-10.13, 6.75, 9.79], [-8.45, 8.44, 9.77], [-8.44, 8.44, 12.28], [0.0, 0.0, 12.28], [0.0, 0.0, 14.67], [-8.44, 8.44, 14.67], [-8.44, 8.44, 17.06], [0.0, 0.0, 17.06], [0.0, 0.0, 19.45], [-8.44, 8.44, 19.45], [-8.44, 8.44, 21.83], [0.0, 0.0, 21.83], [0.0, 0.0, 24.22], [-8.44, 8.44, 24.22], [-8.44, 8.45, 26.62], [3.38, 6.76, 26.65], [-10.13, 6.76, 28.96], [-8.43, 8.45, 28.93], [1.69, 5.06, 7.37], [-0.0, 3.38, 7.42], [0.0, 3.38, 9.79], [1.69, 5.07, 9.77], [1.69, 5.07, 12.28], [0.0, 3.38, 12.28], [0.0, 3.38, 14.67], [1.69, 5.07, 14.67], [1.69, 5.07, 17.06], [0.0, 3.38, 17.06], [0.0, 3.38, 19.45], [1.69, 5.07, 19.45], [1.69, 5.07, 21.83], [0.0, 3.38, 21.83], [0.0, 3.38, 24.22], [1.69, 5.07, 24.22], [1.69, 5.06, 26.63], [-0.0, 3.37, 26.65], [-0.01, 3.37, 28.95], [1.69, 5.06, 28.94], [-1.69, 1.69, 7.37], [-0.0, 6.75, 7.42], [0.0, 6.75, 9.79], [-1.69, 1.69, 9.77], [-1.69, 1.69, 12.28], [0.0, 6.76, 12.28], [0.0, 6.76, 14.67], [-1.69, 1.69, 14.67], [-1.69, 1.69, 17.06], [0.0, 6.76, 17.06], [0.0, 6.76, 19.45], [-1.69, 1.69, 19.45], [-1.69, 1.69, 21.83], [0.0, 6.76, 21.83], [0.0, 6.76, 24.22], [-1.69, 1.69, 24.22], [-1.69, 1.68, 26.62], [-0.0, 6.75, 26.64], [-0.02, 6.73, 28.96], [-1.7, 1.68, 28.93], [1.24, 3.9, 48.59], [-1.43, 3.51, 47.95], [-7.84, 8.74, 46.85], [-0.36, 1.6, 46.25], [-7.85, 8.75, 43.92], [-0.38, 1.58, 43.33], [-7.42, 10.91, 42.18], [0.05, 3.73, 41.6], [-7.47, 10.88, 39.27], [0.01, 3.71, 38.68], [-0.96, 3.59, 37.53], [-9.03, 8.59, 36.95], [-0.97, 3.54, 34.62], [-9.02, 8.52, 34.0], [0.06, 1.6, 32.95], [1.5, 3.94, 32.29], [-3.49, 5.25, 48.59], [-6.16, 4.86, 47.95], [-2.44, 3.34, 46.85], [-1.71, 9.7, 46.25], [-2.45, 3.34, 43.92], [-1.73, 9.68, 43.33], [-2.02, 5.5, 42.18], [-4.68, 5.08, 41.6], [-2.06, 5.48, 39.27], [-4.72, 5.07, 38.68], [-5.69, 4.94, 37.53], [-3.62, 3.18, 36.94], [-5.72, 4.85, 34.61], [-3.61, 3.16, 33.99], [-1.24, 9.73, 32.9], [-3.24, 5.28, 32.28], [-8.22, 6.6, 48.59], [2.63, 6.21, 47.95], [-3.79, 11.44, 46.85], [-6.44, 11.05, 46.25], [-3.8, 11.45, 43.92], [-6.46, 11.03, 43.33], [-6.75, 6.85, 42.18], [-9.41, 6.43, 41.6], [-6.79, 6.83, 39.27], [-9.45, 6.42, 38.68], [3.09, 6.29, 37.53], [-4.97, 11.28, 36.94], [3.06, 6.22, 34.64], [-4.98, 11.2, 33.99], [-6.06, 11.03, 32.98], [-8.0, 6.58, 32.29], [0.56, 7.96, 48.59], [-2.1, 7.56, 47.95], [1.61, 6.04, 46.85], [-1.03, 5.65, 46.25], [1.61, 6.04, 43.92], [-1.05, 5.63, 43.33], [-1.34, 1.45, 42.18], [-0.63, 7.78, 41.6], [-1.39, 1.43, 39.27], [-0.67, 7.77, 38.68], [-1.63, 7.64, 37.53], [0.43, 5.89, 36.94], [-1.65, 7.59, 34.6], [0.44, 5.85, 33.99], [-0.58, 5.69, 32.9], [0.85, 8.01, 32.28], [-4.17, 9.31, 48.59], [-6.83, 8.91, 47.95], [-3.11, 7.39, 46.85], [-5.76, 7.0, 46.25], [-3.12, 7.39, 43.92], [-5.78, 6.98, 43.33], [-2.69, 9.55, 42.18], [-5.36, 9.13, 41.6], [-2.74, 9.53, 39.27], [-5.4, 9.12, 38.68], [-6.36, 8.99, 37.53], [-4.29, 7.23, 36.94], [-6.41, 8.89, 34.64], [-4.3, 7.17, 34.0], [-5.36, 6.99, 32.96], [-3.95, 9.28, 32.28]], "largest_force_eV_per_A": 0.028}, "notes_on_the_results": {"warnings": ["In r²SCAN's narrower gaps the two crystals' bands overlap, so charge that passes between them may make the offsets too small."]}, "run_times": ["structure search with the learned potential PET-MAD and D3 (240 atoms): 348 s on 16 vCPUs (AMD EPYC).", "r²SCAN+rVV10 potentials and edges of a bulk crystal in our DFT code, 2 runs (2 to 4 atoms): 4 to 5 s each on 16 vCPUs (AMD EPYC).", "HSE06 band edges of a bulk crystal in our DFT code (2 atoms): 7 s on 16 vCPUs (AMD EPYC).", "HSE06 band edges of a bulk crystal in our DFT code (4 atoms): 6 s on 16 vCPUs (AMD EPYC).", "r²SCAN+rVV10 relaxation of a slab in our DFT code, 3 runs (80 to 240 atoms): 88 to 1,771 s each on 16 vCPUs (Intel Xeon).", "r²SCAN+rVV10 single point of a slab in our DFT code, 3 runs (80 to 240 atoms): 47 to 509 s each on 16 vCPUs (Intel Xeon)."]}